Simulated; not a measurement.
{"property": "nucleation of a metal on a surface: a small cluster, flat against heaped", "metal": "W", "atoms": 2, "substrate": "bare α-MoO₃(010)", "series": ["W clusters on bare α-MoO₃(010), by the number of atoms", "Clusters of 2 atoms on bare α-MoO₃(010), by the metal", "Clusters of 2 W atoms, by the substrate"], "slab": "The slab was cut from the bulk crystal, with one double layer of octahedra, of which the lower Mo and two in three of their O are held. Its cell has 72 atoms. The face's indices are those of the setting Pbnm. The slab is one sheet. A metal can give electrons to this oxide's low empty band. Its energies would then depend more on the cell, the k-mesh and any self-trapping, which weren't tested here.", "method": "Plane-wave PAW DFT, with a dipole correction, a 2×2 k-mesh shifted off Γ and 0.03 eV of Gaussian smearing, from which the energies are extrapolated to none. r²SCAN+rVV10 (cutoff 570 eV) chose the structures. PBEsol (510 eV) and rev-vdW-DF2 (510 eV) relaxed those again wherever they give a value, with no wider search. All are on r²SCAN+rVV10's lattice. HSE06+D3(BJ) (510 eV) gives single points on r²SCAN+rVV10's structures. In the DFT code each final energy had a search for lower electronic states with collinear spins, which doesn't try every magnetic order. There is no spin–orbit, zero-point or thermal term, and no vibrations were calculated. The free atom is in each method's lowest state, which needn't be the real atom's.", "search": "The learned potentials PET-MAD-S v1.6.0 and PET-OMat-S v1.0.0 (with D3) and a third one relaxed 406 random, grown and altered starts, some of them as deep as the lone adatom, and any that split or came within 4.3 Å of its periodic image was dropped. r²SCAN+rVV10 at 450 eV on a 1×1 k-mesh shifted off Γ began to relax 32 of their low structures, and went on with 13, of which 5 had the full settings. A potential also chose some of the relaxations' steps, but every structure here ends on DFT's own forces (at most 0.06 eV/Å, or 0.08 in the other relaxed methods).", "definitions": "A cluster is heaped if an atom sits on top of others, or stands over 1.2 Å above one and clearly further from the slab, so an upright one counts. Any other is called flat, and can be tilted, puckered or even three-dimensional. Either may be a saddle. One under which a bond of the slab has parted counts apart, as reacted. Reactions, alloying and defects weren't searched for. But for their difference, the energies are of the lower of flat and heaped, and a positive binding is a gain.", "known_errors": "This method missed our own marks against measurements. In r²SCAN+rVV10, dimers' binding on metals had a median error of 47% (0.09 eV; always guessing the measured median gives 34%), too strong in 6 of 14, with the right sign in 10 of 11 changes over 0.1 eV. Lone atoms' binding, nearly all on metals, had a median error of 26% (0.53 eV; always guessing the measured median gives 15%), too strong in 21 of 26, with the right sign in 48 of 62 changes over 0.1 eV. Whether the flat cluster of six is the lower gave the observed wetting in 50 of 59 pairs, and wrongly said 'wets' in 9 and 'does not wet' in 0, while guessing that metals alone are wetted gets 50. No nitride, silica or passivated face was among these. A search of twice the effort from another seed, on 25 random pairs of this sort, ended over 0.1 eV lower for 8 of 129 structures and as much higher for 1 (by at most 1.2 eV, or 11% of that one's binding against free atoms). It found 6 forms that the first hadn't, and missed 3. With a denser mesh (and a metal one layer thicker) or a wider sheet, the binding per atom of 12 clusters of four against free atoms moved by at most 0.09 eV (2%). Heaped less flat moved by at most 0.11 eV (10% of its mean size), but for one case whose new search missed the lowest heap, by 2.0 eV.", "doubts": ["Some of these results are doubtful; see the notes after them."], "energies_eV": {"binding per atom, against lone adatoms": {"r²SCAN+rVV10": -0.29, "HSE06+D3(BJ)": -0.81}, "binding of the last atom, against a lone adatom": {"r²SCAN+rVV10": -0.57, "HSE06+D3(BJ)": -1.62}, "energy per atom over the bulk metal": {"r²SCAN+rVV10": 1.49, "PBEsol": 1.26, "rev-vdW-DF2": 1.29}, "binding per atom, against free atoms": {"r²SCAN+rVV10": 6.86, "PBEsol": 7.88, "rev-vdW-DF2": 7.44, "HSE06+D3(BJ)": 6.51}}, "agreement_on_the_sign": {"binding per atom, against lone adatoms": "all 2 methods agree"}, "reacted_over_the_lowest_intact_in_r²SCAN+rVV10_eV": -1.02, "structures_in_r²SCAN+rVV10": {"surface_cell_ang": [[11.04, 0.0], [0.0, 11.71]], "flat": {"shape": "a line", "raised_atoms": 0, "distances_between_neighbours_ang": [2.42], "each_atom's_nearest_in_the_slab_ang": ["O 1.92, O 1.93, O 2.02", "O 1.92, O 1.94, O 2.02"], "heights_over_the_clean_slab's_highest_atom_but_H_ang": [-0.04, -0.04], "largest_move_of_a_slab_atom_but_H_ang": 0.36, "bader_charge_e": 2.93, "atoms'_Hirshfeld_moments_muB": [0.0, 0.0], "moment_of_the_cell_muB": 0.0, "highest_filled_and_lowest_empty_level_on_the_mesh_from_the_vacuum_eV": [-5.76, -5.51], "binding_within_the_cluster_lifted_off_and_frozen_eV": 3.14, "binding_of_that_frozen_cluster_to_the_slab_eV": 10.57, "distance_to_its_periodic_image_ang": 8.6, "atoms_from_its_middle_ang": ["W 1.21 0.00 0.00", "W -1.21 0.00 0.00"], "nearest_slab_atoms_ang": ["O -1.77 -1.82 0.25", "O 1.77 -1.82 0.25", "O 1.67 0.30 -1.86", "O -1.67 0.30 -1.86", "O 1.71 1.96 0.06", "O -1.71 1.96 0.06", "Mo -1.80 -1.79 -1.67", "Mo 1.80 -1.79 -1.67", "Mo 1.83 2.36 -1.70", "Mo -1.83 2.37 -1.70", "O 0.00 -1.87 -2.31"]}, "heaped": {"shape": "a line", "raised_atoms": 1, "distances_between_neighbours_ang": [2.26], "each_atom's_nearest_in_the_slab_ang": ["O 3.32", "O 1.99, O 2.00, O 2.04, O 2.04"], "heights_over_the_clean_slab's_highest_atom_but_H_ang": [2.63, 0.37], "largest_move_of_a_slab_atom_but_H_ang": 0.78, "bader_charge_e": 2.04, "atoms'_Hirshfeld_moments_muB": [3.2, -0.4], "moment_of_the_cell_muB": 2.0, "highest_filled_and_lowest_empty_level_on_the_mesh_from_the_vacuum_eV": [-4.96, -4.76], "binding_within_the_cluster_lifted_off_and_frozen_eV": 3.57, "binding_of_that_frozen_cluster_to_the_slab_eV": 6.32, "distance_to_its_periodic_image_ang": 11.0, "atoms_from_its_middle_ang": ["W 0.00 0.06 1.13", "W 0.00 -0.06 -1.13"], "nearest_slab_atoms_ang": ["O 1.35 1.33 -1.62", "O -1.35 1.33 -1.63", "O 1.34 -1.54 -1.56", "O -1.35 -1.53 -1.56", "O 1.90 -0.16 -3.63", "O -1.90 -0.15 -3.65", "O 0.00 1.82 -3.89", "Mo -1.82 -1.90 -3.25", "Mo 1.82 -1.93 -3.24", "O -0.01 -2.10 -3.84"]}, "reacted": {"shape": "a line", "distances_between_neighbours_ang": [3.11], "each_atom's_nearest_in_the_slab_ang": ["O 1.70, O 1.95", "O 1.69"], "heights_over_the_clean_slab's_highest_atom_but_H_ang": [-0.58, -0.5], "slab_bonds_parted": {"Mo–O": 2}, "largest_move_of_a_slab_atom_but_H_ang": 2.28, "bader_charge_e": 5.26, "atoms'_Hirshfeld_moments_muB": [0.0, 0.0], "moment_of_the_cell_muB": 2.0, "highest_filled_and_lowest_empty_level_on_the_mesh_from_the_vacuum_eV": [-6.33, -6.2], "distance_to_its_periodic_image_ang": 8.3, "atoms_from_its_middle_ang": ["W 1.43 0.60 -0.04", "W -1.43 -0.60 0.04"], "nearest_slab_atoms_ang": ["O -1.66 -1.50 1.45", "O 1.85 1.50 1.33", "O 0.83 -1.21 0.39", "O -0.76 1.19 0.45", "O 3.21 0.10 -0.72", "O -3.37 -0.29 -0.39", "O -1.81 -1.85 -1.53", "O 1.74 1.92 -1.56", "O -0.04 0.01 -1.52", "Mo 0.15 -2.12 -1.29", "Mo -0.24 2.12 -1.28", "Mo 3.71 2.15 -1.30", "Mo -3.80 -1.93 -1.32", "O -2.14 1.88 -1.68", "O 1.96 -1.96 -1.80"]}}, "states_in_HSE06+D3(BJ)": {"flat": {"moment_of_the_cell_muB": 0.0, "highest_filled_and_lowest_empty_level_on_the_mesh_from_the_vacuum_eV": [-5.95, -5.26]}, "heaped": {"moment_of_the_cell_muB": 2.0, "highest_filled_and_lowest_empty_level_on_the_mesh_from_the_vacuum_eV": [-5.15, -4.55]}, "clean slab": {"band_edges_from_the_vacuum_on_a_2x2_mesh_through_Gamma_eV": [-9.62, -6.35]}}, "lone_adatom": {"binding_against_the_free_atom_eV": {"r²SCAN+rVV10": 7.14, "HSE06+D3(BJ)": 7.32}, "in_r²SCAN+rVV10": {"each_atom's_nearest_in_the_slab_ang": ["O 1.74, O 1.88, O 1.90, O 1.92"], "heights_over_the_clean_slab's_highest_atom_but_H_ang": [-0.62], "largest_move_of_a_slab_atom_but_H_ang": 1.36, "bader_charge_e": 2.93, "atoms'_Hirshfeld_moments_muB": [0.1], "moment_of_the_cell_muB": 0.0, "highest_filled_and_lowest_empty_level_on_the_mesh_from_the_vacuum_eV": [-6.33, -6.22]}}, "free_atom's_unpaired_electrons": {"r²SCAN+rVV10": 6.0, "PBEsol": 6.0, "rev-vdW-DF2": 6.0, "HSE06+D3(BJ)": 6.0}, "bulk_metal_cohesive_energy_eV": {"r²SCAN+rVV10": 8.35, "PBEsol": 9.14, "rev-vdW-DF2": 8.73}, "clean_slab_in_r²SCAN+rVV10": {"band_edges_from_the_vacuum_on_a_2x2_mesh_through_Gamma_eV": [-8.91, -6.58]}, "notes_on_the_results": {"doubts": ["The lone adatom lies 0.6 Å below the slab's highest atom but H, and so in the surface or a hollow of it.", "With 2 W, a heaped structure that was about 2.4 eV lower on the rough settings didn't keep that form as it was relaxed further. So the heaped one that is left lies high, and the energies that would rest on it are left out.", "With 1 and 2 W a reacted structure lies lower in r²SCAN+rVV10, so the intact ones that the energies use are only metastable.", "The program questioned the state or energy of the lone adatom in HSE06+D3(BJ) (dispersion_reference_change), the flat cluster in HSE06+D3(BJ) (dispersion_reference_change), the heaped cluster in HSE06+D3(BJ) (dispersion_reference_change) and the clean slab in HSE06+D3(BJ) (dispersion_reference_change)."]}, "run_times": ["relaxations with a learned potential, and not DFT, 6 runs (73 to 74 atoms): 1 to 10 s each on one shared H100.", "search for a cluster's structures on the learned potential PET-MAD-S v1.6.0, 2 runs (73 to 74 atoms): 569 to 701 s each on 8 vCPUs (AMD EPYC).", "search for a cluster's structures on the learned potential PET-OMat-S v1.0.0, 2 runs (73 to 74 atoms): 286 to 352 s each on 8 vCPUs (AMD EPYC, Intel Xeon).", "r²SCAN+rVV10 points of a first look at a cluster, in the DFT code, 13 runs (73 to 74 atoms): 160 to 1,060 s each on 8 vCPUs (AMD EPYC, AMD EPYC 9755, Intel Xeon).", "r²SCAN+rVV10 points of a first look at a cluster (first steps chosen on PET-MAD-S v1.6.0, corrected to them), in the DFT code, 8 runs (73 to 74 atoms): 293 to 1,237 s each on 8 vCPUs (AMD EPYC 9755, Intel Xeon).", "r²SCAN+rVV10 points of a first look at a cluster (first steps chosen on PET-OMat-S v1.0.0, corrected to them), in the DFT code, 10 runs (73 to 74 atoms): 251 to 1,227 s each on 8 vCPUs (AMD EPYC, AMD EPYC 9755, Intel Xeon).", "r²SCAN+rVV10 points that relax a cluster, in the DFT code, 6 runs (73 to 74 atoms): 204 to 1,338 s each on 8 vCPUs (AMD EPYC, AMD EPYC 9755, Intel Xeon).", "r²SCAN+rVV10 points that relax a cluster (first steps chosen on PET-OMat-S v1.0.0, corrected to them), in the DFT code, 4 runs (73 to 74 atoms): 988 to 1,119 s each on 8 vCPUs (AMD EPYC, AMD EPYC 9755, Intel Xeon).", "r²SCAN+rVV10 points that relax a cluster (first steps chosen on PET-MAD-S v1.6.0, corrected to them), in the DFT code, 2 runs (73 to 74 atoms): 288 to 1,190 s each on 8 vCPUs (AMD EPYC, Intel Xeon).", "r²SCAN+rVV10 points that relax a cluster, with the search for lower states, in the DFT code, 5 runs (73 to 74 atoms): 357 to 4,950 s each on 16 vCPUs (AMD EPYC, Intel Xeon).", "r²SCAN+rVV10 points that relax a cluster, with the search for lower states (first steps chosen on PET-MAD-S v1.6.0, corrected to them), in the DFT code (74 atoms): 1,215 s on 16 vCPUs (Intel Xeon).", "search for a cluster's structures at the lone adatom's depth, on the learned potential PET-MAD-S v1.6.0, 3 runs (74 atoms): 128 to 322 s each on 16 vCPUs (AMD EPYC, Intel Xeon).", "search for a cluster's structures at the lone adatom's depth, on the learned potential PET-OMat-S v1.0.0, 3 runs (74 atoms): 111 to 193 s each on 16 vCPUs (AMD EPYC, Intel Xeon).", "r²SCAN+rVV10 points that relax a cluster, with the search for lower states (first steps chosen on PET-OMat-S v1.0.0, corrected to them), in the DFT code, 2 runs (73 to 74 atoms): 1,408 to 2,848 s each on 16 vCPUs (AMD EPYC).", "r²SCAN+rVV10 points of a first look at a cluster (first steps chosen on PET-MAD-S v1.6.0, corrected to them), in the DFT code, 6 runs (74 atoms): 28 to 47 s each on one H100.", "r²SCAN+rVV10 points of a first look at a cluster (first steps chosen on PET-OMat-S v1.0.0, corrected to them), in the DFT code, 4 runs (74 atoms): 28 to 42 s each on one H100.", "r²SCAN+rVV10 points that relax a cluster (first steps chosen on PET-MAD-S v1.6.0, corrected to them), in the DFT code, 2 runs (74 atoms): 41 to 60 s each on one H100.", "r²SCAN+rVV10 points that relax a cluster (first steps chosen on PET-OMat-S v1.0.0, corrected to them), in the DFT code, 2 runs (74 atoms): 75 to 86 s each on one H100.", "r²SCAN+rVV10 points that relax a cluster, with the search for lower states (first steps chosen on PET-MAD-S v1.6.0, corrected to them), in the DFT code (74 atoms): 106 s on one H100.", "PBEsol points that relax a cluster, with the search for lower states, in the DFT code, 3 runs (73 to 74 atoms): 347 to 1,004 s each on 16 vCPUs (AMD EPYC 9755, Intel Xeon).", "rev-vdW-DF2 points that relax a cluster, with the search for lower states, in the DFT code, 3 runs (73 to 74 atoms): 309 to 2,255 s each on 16 vCPUs (Intel Xeon, Intel Xeon 6975P-C).", "HSE06+D3(BJ) single point of a cluster on its slab, with the search for lower states, in the DFT code, 3 runs (73 to 74 atoms): 1,754 to 4,122 s each on 32 vCPUs (AMD EPYC, AMD EPYC 9755).", "r²SCAN+rVV10 single points of a cluster lifted off its slab, with the search for lower states, in the DFT code, 2 runs (2 atoms): 169 to 471 s each on 8 vCPUs (Intel Xeon).", "PBEsol points that relax a cluster, with the search for lower states (first steps chosen on PET-MAD-S v1.6.0, corrected to them), in the DFT code (74 atoms): 399 s on 16 vCPUs (Intel Xeon 6975P-C).", "rev-vdW-DF2 points that relax a cluster, with the search for lower states (first steps chosen on PET-MAD-S v1.6.0, corrected to them), in the DFT code (74 atoms): 405 s on 16 vCPUs (Intel Xeon 6975P-C).", "r²SCAN+rVV10 relaxation of a clean slab (72 atoms): 167 s on 16 vCPUs (AMD EPYC).", "test of whether clusters break a slab's bonds, on the learned potential PET-MAD-S v1.6.0 (76 atoms): 176 s on 4 vCPUs (Intel Xeon).", "test of whether clusters break a slab's bonds, on the learned potential PET-OMat-S v1.0.0 (76 atoms): 117 s on 4 vCPUs (Intel Xeon).", "drawing of a cluster's random starts, 14 runs (73 to 78 atoms): 2 to 5 s each on 4 vCPUs (AMD EPYC, Intel Xeon).", "PBEsol relaxation of a clean slab, 2 runs (72 atoms): 11 to 157 s each on 16 vCPUs (AMD EPYC 9R45, Intel Xeon).", "rev-vdW-DF2 relaxation of a clean slab, 2 runs (72 atoms): 35 to 99 s each on 16 vCPUs (AMD EPYC, Intel Xeon).", "r²SCAN+rVV10 single point of a clean slab, with the search for lower states, in the DFT code (72 atoms): 220 s on 16 vCPUs (Intel Xeon).", "r²SCAN+rVV10 states of a free atom in the DFT code (1 atoms): 43 s on 8 vCPUs (AMD EPYC).", "r²SCAN+rVV10 relaxation of a bulk metal in the DFT code (1 atoms): 11 s on 8 vCPUs (AMD EPYC).", "r²SCAN+rVV10 single point of a clean slab, for its band edges, in the DFT code (72 atoms): 9 s on 32 vCPUs (AMD EPYC).", "PBEsol single point of a clean slab, with the search for lower states, in the DFT code (72 atoms): 57 s on 16 vCPUs (AMD EPYC).", "PBEsol states of a free atom in the DFT code (1 atoms): 14 s on 8 vCPUs (AMD EPYC).", "PBEsol relaxation of a bulk metal in the DFT code (1 atoms): 8 s on 8 vCPUs (AMD EPYC).", "rev-vdW-DF2 single point of a clean slab, with the search for lower states, in the DFT code (72 atoms): 156 s on 16 vCPUs (Intel Xeon).", "rev-vdW-DF2 states of a free atom in the DFT code (1 atoms): 27 s on 8 vCPUs (AMD EPYC).", "rev-vdW-DF2 relaxation of a bulk metal in the DFT code (1 atoms): 9 s on 8 vCPUs (AMD EPYC).", "HSE06+D3(BJ) single point of a clean slab, with the search for lower states, in the DFT code (72 atoms): 1,991 s on 32 vCPUs (AMD EPYC 9755).", "HSE06+D3(BJ) states of a free atom in the DFT code (1 atoms): 36 s on 8 vCPUs (AMD EPYC).", "HSE06+D3(BJ) single point of a clean slab, for its band edges, in the DFT code (72 atoms): 55 s on 32 vCPUs (AMD EPYC 9755)."]}